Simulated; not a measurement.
{"reaction": "Si(CH3)2(N(CH3)2)2 + Si(OCH3)(OSiH3)3 → Si(CH3)2(OCH3)(N(CH3)2) + Si(OSiH3)3(N(CH3)2)", "site": "Si(OCH3)(OSiH3)3 stands for a methoxy group. The surface is silica.", "what": "Exchange. It breaks Si–N and Si–O, and makes Si–O and Si–N.", "about": "In area-selective deposition, unwanted growth often starts at a few sites or flaws of the surface that should stay bare. This is one first reaction at such a site, of a precursor, a fragment of one, an inhibitor, a co-reactant or a by-product. The second reactant is a small molecule that stands for one site of a surface, and its other groups only cap the bonds that would go on into the solid. It's free in the gas, so it lacks the solid's stiffness, crowding and neighbouring sites, and a cap that bends round and binds can set a value or a trend. Each molecule is taken as a monomer, though some dimerise, as many of Al's do. The entropies and rates are those of two free molecules, so they don't give a chance of sticking to a surface. The reaction was listed by rule, so the same pair may react faster in another way, and its molecules may never have been made. A complex may be held by a cap, and needn't be the lowest. Formulas show which atoms were joined at the start, and no multiple bonds.", "method": {"program": "PySCF 2.15.1, in Gaussian basis sets with density fitting. Elements beyond Kr have scalar-relativistic core potentials, and lighter ones no relativity.", "search": "The learned potential OrbMol-v2 searched each molecule's shapes, conformers and spins. It sought the path from random guesses with the bonds half made, and by drawing the free molecules together, and followed each saddle down on both sides. Isomers of one complex are taken to interconvert freely.", "structures": "The lowest few forms of each molecule and the lowest path's saddles were relaxed in ωB97X-D3(BJ), in def2-TZVP with def2-SVP on C and H. So were that path's intermediates, and the reactants' complex and the deepest one where the potential binds them by over 34 kJ/mol, in one whole spin. That functional also gave the harmonic vibrations (by finite differences), the dipoles, the Mayer bond orders and the Hirshfeld charges, whose free atoms are spherical, spin-restricted Hartree–Fock ones.", "energies": "Single points on those structures in def2-TZVPD, with no counterpoise correction. ωB97M-V is the main method, and each molecule has the spin that is lowest in it. Open shells are unrestricted, and so is a singlet saddle, pair's complex or molecule with a partly filled d shell, where ωB97X-D3(BJ) finds that lower. Those states were tested for stability only in that functional, from which the others start. The d⁰ molecules of Cr, Ru and Os were tested too, unless a doubt says otherwise, but are taken as open shells only where all four functionals prefer that by 8 kJ/mol or more, since exact exchange favours it. Other singlet molecules are restricted and untested. r²SCAN has no exact exchange, and usually puts barriers too low. Spin–orbit coupling is left out, but for the levels of free O, OH and halogen atoms, which are from separate first-order PBE0 runs in our DFT code.", "thermal_terms": "Ideal gases at 1 bar, of rigid rotors with unscaled harmonic vibrations, each in one conformer. The entropy of modes under about 100 cm⁻¹ is damped by Grimme's formula. All the methods share these terms.", "rates": "Transition-state theory from the free reactants over each saddle, with Eckart's tunnelling. That is in series with their meeting, as hard spheres 5 Å across, and with the products' parting, by detailed balance with such a meeting (or for a single product, with its falling apart at kT/h). They're forward rates, in the limit of high pressure, with any complex in a steady state. An error of 10 kJ/mol changes one eightfold at 300 °C. The shared entropies' error can be tenfold too, and isn't in the spread."}, "known_errors": ["Against measurements on small molecules, ωB97M-V missed three of our five marks. Its reaction enthalpies are off by 7 kJ/mol on average (8%) in 27 cases with no transition metal, which passed, and by 20 (24%) in 14 with one, which missed. Its 16 rates of abstraction are off threefold on average, which passed. Its 12 other rates are off twentyfold, and their changes between like cases by 106%, which missed. The worst are its only two of transition metals: Ti(NMe2)4 with NH3 is ten million times too slow, for no known reason, and Fe(CO)4 with H2, which changes spin, 20,000 times too fast. Its 20 activation energies are off by 7 kJ/mol (42%), which missed. In that order CCSD(T), which lacks that Ti case, is off by 6%, 16%, elevenfold, eightfold and 21%. Four more cases have no calculated rate. Nearly all the rates are of silanes and germanes, and none is of Mo, W, Ru, Rh or Ir, nor of an exchange between centres, a silylation, an addition to an oxo or a transfer of O.", "In 47 random cases with a rate, most of them small, a separate search from other random starts gave one over ten times higher in 1 (2%), by 300,000 times, and over ten times lower in 2.", "DFT refines only the potential's lowest saddle for a stage, unless that fails. ", "No site's model was checked against a measurement on a surface. So a small difference between two sites may be chance."], "molecules": {"Si(CH3)2(N(CH3)2)2": {"spin": "singlet", "reacting_bonds": ["Si–N 1.73 Å, order 1.09"], "charges_e": ["Si +0.43"], "dipole_D": 0.1, "symmetry_number": 2}, "Si(OCH3)(OSiH3)3": {"spin": "singlet", "reacting_bonds": ["Si–O 1.62 Å, order 1.24"], "charges_e": ["Si +0.60"], "dipole_D": 1.13, "symmetry_number": 1}, "Si(CH3)2(OCH3)(N(CH3)2)": {"spin": "singlet", "reacting_bonds": ["Si–O 1.66 Å, order 1.13"], "charges_e": ["Si +0.45"], "dipole_D": 1.32, "symmetry_number": 1}, "Si(OSiH3)3(N(CH3)2)": {"spin": "singlet", "reacting_bonds": ["Si–N 1.69 Å, order 1.21"], "charges_e": ["Si +0.57"], "dipole_D": 1.27, "symmetry_number": 1}}, "reaction_enthalpy_at_298_K_kJ_mol": {"ωB97M-V": -5.6, "PW6B95-D3(BJ)": -5.9, "PBE0-D3(BJ)": -5.6, "r²SCAN-D4": -5.3, "range": "0.6 kJ/mol, of values near zero", "signs": "agree"}, "of_which_zero_point_kJ_mol": 0.2, "reaction_entropy_at_298_K_J_mol_K": 6.3, "ωB97M-V_reaction_free_energy_at_1_bar_kJ_mol": {"100 °C": -8.2, "200 °C": -9.3, "300 °C": -10.5, "400 °C": -11.7}, "paths": [{"whole_spin": "singlet", "tries": 272, "path": "The lowest found. A lower one may exist.", "stages": [{"saddle_between": "the reactants' complex and the products' complex, by descents on the potential, whose saddle is like this one", "imaginary_mode_cm-1": "60i", "enthalpy_over_the_free_reactants_at_298_K_kJ_mol": {"ωB97M-V": 62.1, "PW6B95-D3(BJ)": 59.0, "PBE0-D3(BJ)": 70.3, "r²SCAN-D4": 72.1, "range": "13.1 kJ/mol, 20% of their mean size", "signs": "agree"}, "of_which_zero_point_kJ_mol": 17.4, "entropy_at_298_K_J_mol_K": -294.5, "parting": ["Si–N 2.03 Å, order 0.62", "Si–O 1.84 Å, order 0.70"], "forming": ["Si–O 1.89 Å, order 0.59", "Si–N 1.84 Å, order 0.81"], "charge_on_the_first_reactants_atoms_e": 0.16, "structure_Å": "C 0.00 0.00 0.00; H -0.37 0.40 0.97; H 0.22 0.84 -0.67; H 0.96 -0.50 0.20; N -0.94 -0.92 -0.60; C -1.10 -2.11 0.21; H -1.48 -1.87 1.22; H -1.80 -2.82 -0.25; H -0.13 -2.64 0.34; Si -1.96 -0.55 -1.94; C -3.31 -1.90 -2.00; H -3.02 -2.93 -2.22; H -3.83 -1.89 -1.03; H -4.07 -1.61 -2.75; C -3.21 0.85 -1.58; H -2.77 1.69 -1.02; H -3.64 1.26 -2.51; H -4.04 0.45 -0.98; N -0.96 -1.45 -3.46; C -1.82 -1.70 -4.63; H -2.51 -2.53 -4.42; H -1.22 -1.95 -5.51; H -2.42 -0.80 -4.85; C -0.32 -2.71 -3.03; H -1.08 -3.38 -2.60; H 0.17 -3.20 -3.88; H 0.43 -2.50 -2.26; C -0.79 2.15 -2.63; H -0.77 2.40 -1.56; H 0.15 2.50 -3.09; H -1.64 2.67 -3.10; O -0.89 0.75 -2.82; Si 0.28 -0.17 -3.91; O -0.04 0.86 -5.17; Si -1.15 1.79 -5.91; H -2.49 1.62 -5.28; H -1.25 1.39 -7.34; H -0.76 3.22 -5.81; O 1.21 -1.24 -4.85; Si 1.71 -1.09 -6.40; H 2.61 -2.24 -6.69; H 2.45 0.17 -6.65; H 0.56 -1.16 -7.34; O 1.51 0.22 -2.87; Si 3.03 -0.40 -2.83; H 3.01 -1.86 -2.55; H 3.73 0.28 -1.72; H 3.78 -0.14 -4.09"}], "lowest_complexes_found": [{"what": "the products' complex", "enthalpy_over_the_free_reactants_at_298_K_kJ_mol": {"ωB97M-V": -36.8, "PW6B95-D3(BJ)": -38.2, "PBE0-D3(BJ)": -33.0, "r²SCAN-D4": -31.5, "range": "6.7 kJ/mol, 19% of their mean size", "signs": "agree"}, "entropy_at_298_K_J_mol_K": -212.3, "parting": ["Si–N 4.22 Å, order 0.00", "Si–O 3.39 Å, order 0.00"], "forming": ["Si–O 1.66 Å, order 1.03", "Si–N 1.69 Å, order 1.18"], "charge_on_the_first_reactants_atoms_e": 0.13}]}], "rates": {"°C": [100, 200, 300, 400], "log10_rate_constant_cm3_per_molecule_and_s": {"ωB97M-V": [-30.3, -28.0, -26.4, -25.3], "PW6B95-D3(BJ)": [-29.8, -27.6, -26.1, -25.0], "PBE0-D3(BJ)": [-31.4, -28.9, -27.2, -25.9], "r²SCAN-D4": [-31.7, -29.1, -27.3, -26.1], "range": [1.9, 1.5, 1.2, 1.1]}, "ωB97M-V_log10_chance_per_collision": [-20.6, -18.4, -16.9, -15.8], "ωB97M-V_limited_at_300_°C_by": "a saddle", "ωB97M-V_tunnelling_factor_at_the_highest_saddle": [1.0, 1.0, 1.0, 1.0]}, "doubts": ["Some of these results are doubtful; see the notes after them."], "notes_on_the_results": {"doubts": ["On the potential the singlet saddle's descent towards the reactants stops in a strained form, about 55 kJ/mol over them. The way between the two wasn't sought, so the barrier may be higher."]}, "run_times": ["search over shapes, conformers and spins, with the learned potential OrbMol-v2, 2 runs (25 to 27 atoms): 79 to 131 s each on 16 vCPUs (AMD EPYC, Intel Xeon).", "ωB97X-D3(BJ) relaxations and vibrations, and single points in four functionals, in PySCF, 2 runs (23 to 27 atoms): 1,191 to 2,065 s each on 8 vCPUs (AMD EPYC).", "search over shapes, conformers and spins, with the learned potential OrbMol-v2, 2 runs (21 to 23 atoms): 85 to 102 s each on 4 vCPUs (AMD EPYC).", "ωB97X-D3(BJ) relaxations and vibrations, and single points in four functionals, in PySCF, 2 runs (21 to 25 atoms): 1,387 to 3,563 s each on 16 vCPUs (AMD EPYC).", "search for a reaction's path, with the learned potential OrbMol-v2 (48 atoms): 7,774 s on 16 vCPUs (AMD EPYC).", "ωB97X-D3(BJ) saddle search and vibrations, and single points in four functionals, in PySCF (48 atoms): 17,143 s on 32 vCPUs (AMD EPYC).", "ωB97X-D3(BJ) relaxation of a complex, its vibrations, and single points in four functionals, in PySCF (48 atoms): 20,370 s on 32 vCPUs (AMD EPYC).", "search for a reaction's path, with the learned potential OrbMol-v2 (48 atoms): 4,067 s on 32 vCPUs (AMD EPYC)."]}